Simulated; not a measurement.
{"formula": "Ba2MoN3", "space_group": "P-1", "property": "Bader charges", "method": {"name": "r²SCAN, with Bader's analysis of the density", "program": "our DFT code", "known_error": "In our tests on over 100 crystals, our DFT code's and VASP's mean charges of an element differed by 0.01 e in the median, and by about 0.3 e at most, in perchlorates, where our DFT code's match a calculation with all the electrons."}, "notes": ["Sites are numbered by element in the order of the structure's list, and are given only where an element's atoms differ by 0.05 e or more.", "A Bader charge is not an oxidation state: in a salt it's usually smaller, and in an alloy it also counts how the atoms share the space.", "Our own script averages the atoms' charges, and gives any maximum of the density on a bond between two like atoms of a non-metal or metalloid to those atoms."], "values": {"mean_charges_e": {"Ba": 1.43, "Mo": 1.78, "N": -1.55}, "charges_of_unlike_sites_e": {"N1": -1.59, "N2": -1.54, "N3": -1.51}, "mean_basin_volumes_Å3": {"Ba": 25.4, "Mo": 13.1, "N": 17.8}}, "structure": {"cell": {"a": 6.201, "b": 6.446, "c": 7.196, "alpha": 72.34, "beta": 67.64, "gamma": 63.36}, "sites": [["Ba", "2i", 0.0799, 0.1911, 0.1804], ["Ba", "2i", 0.3411, 0.5666, 0.2958], ["Mo", "2i", 0.3571, 0.059, 0.6864], ["N", "2i", 0.1148, 0.3506, 0.7446], ["N", "2i", 0.3165, 0.9107, 0.4967], ["N", "2i", 0.4142, 0.8374, 0.9082]], "relaxed_in": "r²SCAN", "starting_structure": "a guess, made by putting other elements into a known structure and scaling its cell"}, "ground_state": {"method": "r²SCAN", "program": "our DFT code", "energy_above_hull_meV_per_atom": 0, "magnetic_order": "none"}, "notes_on_the_results": {"notes": ["The remaining notes are on the crystal's structure and ground state.", "At its size, the gap in r²SCAN is typically 20 to 40% too narrow, by our tests, and can be under half the real one."]}, "run_times": {"this_property": ["Our DFT code, r²SCAN single point with Bader charges (12 atoms, 180 k-points): 13 s on 16 vCPUs (AMD EPYC)."]}}